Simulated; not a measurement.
{"formula": "La2NTe", "space_group": "P4/nmm", "property": "Bader charges", "method": {"name": "r²SCAN+rVV10, with Bader's analysis of the density", "program": "our DFT code", "known_error": "In our tests on over 100 crystals, our DFT code's and VASP's mean charges of an element differed by 0.01 e in the median, and by about 0.3 e at most, in perchlorates, where our DFT code's match a calculation with all the electrons."}, "notes": ["Sites are numbered by element in the order of the structure's list, and are given only where an element's atoms differ by 0.05 e or more.", "A Bader charge is not an oxidation state: in a salt it's usually smaller, and in an alloy it also counts how the atoms share the space.", "Our own script averages the atoms' charges, and gives any maximum of the density on a bond between two like atoms of a non-metal or metalloid to those atoms.", "Electrons between the atoms, as in an electride, count as an atom's unless the density has a maximum there.", "The values leave out spin–orbit coupling."], "structure": {"origin_choice": 2, "cell": {"a": 4.729, "c": 9.417}, "sites": [["La", "2a", 0.75, 0.25, 0], ["La", "2c", 0.25, 0.25, 0.3331], ["N", "2c", 0.25, 0.25, 0.0933], ["Te", "2c", 0.25, 0.25, 0.6986]], "relaxed_in": "r²SCAN+rVV10", "starting_structure": "a guess, made by putting other elements into another crystal's structure, and relaxing or resizing it with learned potentials"}, "values": {"mean_charges_e": {"La": 1.61, "N": -1.75, "Te": -1.47}, "charges_of_unlike_sites_e": {"La1": 1.65, "La2": 1.57}, "mean_basin_volumes_Å3": {"La": 22.9, "N": 15.0, "Te": 44.6}}, "ground_state": {"method": "r²SCAN+rVV10", "program": "our DFT code", "energy_above_hull_meV_per_atom": 0, "magnetic_order": "none"}, "run_times": {"this_property": ["Our DFT code, r²SCAN+rVV10 single point with Bader charges (8 atoms, 432 k-points): 28 s on 4 vCPUs (AMD EPYC)."]}}